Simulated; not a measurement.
{"property": "how strain changes a point defect's energies", "host": "4H-SiC", "formula": "SiC", "defect": "Pt on a site of Si", "symbol": "Pt_Si", "method": "Plane-wave PAW DFT, in a supercell of 400 sites with one k-point at Γ, Gaussian smearing of 0.01 eV and no symmetry, at 0 K and without vibrations, dispersion or spin–orbit coupling. Each charge starts from its own lowest site, structure and spin, which a search of many sites, rebonded shapes and random moves had found in r²SCAN and HSE06, without strain. HSE06 relaxed the atoms to 0.005 eV/Å without strain, and to 0.01 at each strain of the series. DD-r²SCAN and r²SCAN each moved the atoms again, without strain. Each method has its own lattice and elastic constants, and its cutoff's middle is 390 eV in HSE06, 570 eV in DD-r²SCAN and 570 eV in r²SCAN. DD-r²SCAN is a dielectric-dependent global hybrid on r²SCAN, whose 15.1% of exact exchange is the inverse of r²SCAN's optical permittivity. G₀W₀ gives only the slope of the host's gap, on r²SCAN's orbitals and lattice and among 6×6×2 k-points. Each relaxed cell was searched for lower electronic states, with an open shell's net spin held. A strained one starts from the unstrained structure and magnetic order, so another form may come lower under strain. Dipoles come from the stress less the perfect supercell's, averaged over the defect's own symmetry. Charged formation energies have Kumagai and Oba's correction, with r²SCAN's static permittivity and its slope in the strain. Their dipoles take the band edge's own slope, in place of the program's estimated offset.", "known_error": "Against measurements, and as a share of their mean size, HSE06 missed the volumes of 12 dopants in Si, Ge, GaAs and diamond by 20% on average, the pressure shifts of 16 levels in Si, Ge, GaAs and InP by 19%, and the traceless dipoles of 6 defects in Si and diamond by 26%, with every clear sign right. Most of those levels' shifts are largely the band's own. No other host was checked, and so no oxide or nitride.", "definitions": "Strain and stress are positive in tension. The conventional cell's a lies along x and its b in the plane of x and y, and tensors are listed as xx, yy, zz, yz, xz and xy. The elastic dipole is minus the formation energy's slope in the strain, with the atoms' chemical potentials fixed. The relaxation volume is that energy's slope in the pressure, where 1 Å³ is 6.24 meV/GPa. It's the crystal's change of volume at a fixed number of sites. An atom's listed neighbours are only its nearest, and may leave out bonds that are over about a tenth longer. A charged defect's values depend on where its electrons go, and have the Fermi level tied to the valence band's top unless they name the conduction band. Where a strain splits either edge, dipoles and slopes take its mean, while the series takes the highest valence state and the lowest conduction one. Under biaxial strain the crystal is a film on the named plane with a free face, and under uniaxial stress a bar along the named direction with free sides, both by linear elasticity. Slopes are for the printed orientation under each equivalent plane or direction. The series takes at each sign the one that lowers the energy most, as if the defect could turn. Each charge is oriented and turned by itself, so the difference of two charges' printed slopes needn't be a level's. The values hold only for the printed form and its copies under the host's symmetry. Any form on an unlike site or along an unlike bond (basal instead of along c, or the reverse) wasn't strained, though it can lie close in energy and have slopes of the other sign.", "notes": ["At the charge 0: Another spin lay close in the search, so the spin is uncertain.", "By the search it can also take the charge -2 and +2, at which it wasn't strained."], "host_crystal": {"space_group": "P6_3mc", "a_b_c_Å": {"HSE06": [3.073, 3.073, 10.056], "DD-r²SCAN": [3.069, 3.069, 10.048], "r²SCAN": [3.078, 3.078, 10.077]}, "volume_per_atom_Å3": {"HSE06": 10.28, "DD-r²SCAN": 10.25, "r²SCAN": 10.33}, "bulk_modulus_GPa": {"HSE06": 233, "DD-r²SCAN": 235, "r²SCAN": 227}, "elastic_constants_in_HSE06_GPa": {"C11": 528, "C12": 115, "C13": 58, "C33": 577, "C44": 171, "C66": 207}, "band_gap_eV": {"HSE06": 3.15, "DD-r²SCAN": 3.51, "r²SCAN": 2.61}, "gap_under_pressure_meV_per_GPa": {"HSE06": 2.4, "DD-r²SCAN": 3.0, "r²SCAN": 2.3, "G₀W₀": 4.4}, "dipole_to_add_per_unit_charge_for_the_conduction_band_in_HSE06_eV": [-2.6, -2.6, 6.7, 0.0, 0.0, 0.0]}, "states": [{"charge": 1, "net_spin_μB": 1, "structure_in_HSE06": {"point_group_within_0.04_Å": "3m", "in_words": "One Pt has 4 C at 2.01 to 2.07 Å, and lies on a site of Si, which in the perfect crystal has 4 neighbours at a mean 1.89 Å. The largest moments, in μB, are 0.32 on Pt and 0.20 on C.", "nearest_atoms_Å": ["Pt 0.00 0.00 0.00", "C -1.63 0.94 -0.70", "C 0.00 -1.88 -0.70", "C 1.63 0.94 -0.70", "C 0.00 0.00 2.07"]}, "Bader_charges_and_volumes_in_HSE06": "Pt +0.37 e and 16.4 Å³; the perfect host's C -2.87 e and 16.3 Å³; the perfect host's Si +2.87 e and 4.3 Å³", "elastic_dipole_eV": {"HSE06": [7.2, 7.2, 11.5, 0.0, 0.0, 0.0], "DD-r²SCAN": [7.6, 7.6, 11.9, 0.0, 0.0, 0.0], "r²SCAN": [7.6, 7.6, 11.6, 0.0, 0.0, 0.0]}, "relaxation_volume_Å3": {"HSE06": 6.0, "DD-r²SCAN": 6.1, "r²SCAN": 6.3}, "relaxation_volume_with_the_Fermi_level_at_the_conduction_band_Å3": {"HSE06": 6.4, "DD-r²SCAN": 6.6, "r²SCAN": 6.7}, "slopes_of_the_formation_energy": {"meV_per_%_of_biaxial_strain": {"(0 0 1)": {"HSE06": -122, "DD-r²SCAN": -130, "r²SCAN": -132}}, "meV_per_%_of_strain_under_uniaxial_stress": {"[1 0 0], [1 1 0], [0 1 0]": {"HSE06": -48, "DD-r²SCAN": -52, "r²SCAN": -53}}}}, {"charge": 0, "net_spin_μB": 2, "structure_in_HSE06": {"point_group_within_0.04_Å": "m", "in_words": "One Pt has 4 C at 2.02 to 2.08 Å, and lies on a site of Si, which in the perfect crystal has 4 neighbours at a mean 1.89 Å. The largest moments, in μB, are 0.67 on Pt, 0.19 on C, 0.16 on C and 0.16 on C.", "nearest_atoms_Å": ["Pt 0.00 0.00 0.00", "C 0.00 1.90 -0.70", "C 1.70 -0.92 -0.66", "C -1.70 -0.92 -0.66", "C 0.00 -0.02 2.08"]}, "Bader_charges_and_volumes_in_HSE06": "Pt +0.31 e and 16.7 Å³", "elastic_dipole_eV": {"HSE06": [12.3, 4.6, 12.3, -1.6, 0.0, 0.0], "DD-r²SCAN": [12.6, 4.9, 12.9, -0.6, 0.0, 0.0], "r²SCAN": [12.3, 4.8, 12.6, -1.0, 0.0, 0.0]}, "relaxation_volume_Å3": {"HSE06": 6.7, "DD-r²SCAN": 6.9, "r²SCAN": 7.0}, "slopes_of_the_formation_energy": {"meV_per_%_of_biaxial_strain": {"(0 0 1)": {"HSE06": -145, "DD-r²SCAN": -151, "r²SCAN": -148}}, "meV_per_%_of_strain_under_uniaxial_stress": {"[1 0 0]": {"HSE06": -104, "DD-r²SCAN": -107, "r²SCAN": -104}, "[1 1 0], [0 1 0]": {"HSE06": -34, "DD-r²SCAN": -37, "r²SCAN": -37}}}}, {"charge": -1, "net_spin_μB": 3, "structure_in_HSE06": {"point_group_within_0.04_Å": "3m", "in_words": "One Pt has 4 C at 2.07 to 2.09 Å, and lies on a site of Si, which in the perfect crystal has 4 neighbours at a mean 1.89 Å. The largest moments, in μB, are 1.07 on Pt, 0.22 on C, 0.22 on C and 0.22 on C.", "nearest_atoms_Å": ["Pt 0.00 0.00 0.00", "C 1.70 -0.98 -0.68", "C 0.00 1.96 -0.68", "C -1.70 -0.98 -0.68", "C 0.00 0.00 2.09"]}, "Bader_charges_and_volumes_in_HSE06": "Pt +0.22 e and 17.2 Å³", "elastic_dipole_eV": {"HSE06": [9.4, 9.4, 14.6, 0.0, 0.0, 0.0], "DD-r²SCAN": [9.9, 9.9, 15.1, 0.0, 0.0, 0.0], "r²SCAN": [9.4, 9.4, 14.7, 0.0, 0.0, 0.0]}, "relaxation_volume_Å3": {"HSE06": 7.7, "DD-r²SCAN": 7.9, "r²SCAN": 7.9}, "relaxation_volume_with_the_Fermi_level_at_the_conduction_band_Å3": {"HSE06": 7.3, "DD-r²SCAN": 7.5, "r²SCAN": 7.5}, "slopes_of_the_formation_energy": {"meV_per_%_of_biaxial_strain": {"(0 0 1)": {"HSE06": -160, "DD-r²SCAN": -171, "r²SCAN": -161}}, "meV_per_%_of_strain_under_uniaxial_stress": {"[1 0 0], [1 1 0], [0 1 0]": {"HSE06": -63, "DD-r²SCAN": -68, "r²SCAN": -65}}}}], "levels": [{"transition": "(+1/0)", "above_the_valence_band_eV": {"HSE06": 1.2, "DD-r²SCAN": 1.33, "r²SCAN": 0.92}, "growth_of_its_distance_from_the_valence_band_meV_per_GPa": {"HSE06": 5, "DD-r²SCAN": 5, "r²SCAN": 4}, "growth_of_its_distance_from_the_conduction_band_meV_per_GPa": {"HSE06": -2, "DD-r²SCAN": -2, "r²SCAN": -2}}, {"transition": "(0/-1)", "above_the_valence_band_eV": {"HSE06": 1.75, "DD-r²SCAN": 1.87, "r²SCAN": 1.44}, "growth_of_its_distance_from_the_valence_band_meV_per_GPa": {"HSE06": 6, "DD-r²SCAN": 6, "r²SCAN": 6}, "growth_of_its_distance_from_the_conduction_band_meV_per_GPa": {"HSE06": -4, "DD-r²SCAN": -3, "r²SCAN": -3}}], "agreement_of_the_methods": "Each of the defect's volumes and slopes has 3 methods. Of the 14 that aren't close to zero, they agree on every sign, and their range is a median 6% of the largest size. They agree on the order of the charges' volumes.", "series_in_HSE06": {"hydrostatic_pressure": {"volume_change_%": [-1.5, 0.0, 1.5], "pressure_GPa": [3.6, 0.0, -3.38], "band_gap_eV": [3.154, 3.146, 3.137], "charge_+1": {"change_in_formation_energy_meV": [133, 0, -128], "the_same_at_the_conduction_band_meV": [141, 0, -137], "mean_distance_from_Pt_to_its_4_nearest_C_Å": [2.014, 2.023, 2.031]}, "charge_0": {"change_in_formation_energy_meV": [149, 0, -143], "mean_distance_from_Pt_to_its_4_nearest_C_Å": [2.039, 2.048, 2.057]}, "charge_-1": {"change_in_formation_energy_meV": [170, 0, -165], "mean_distance_from_Pt_to_its_4_nearest_C_Å": [2.067, 2.076, 2.086]}, "(+1/0)_above_the_valence_band_eV": [1.212, 1.196, 1.18], "(0/-1)_above_the_valence_band_eV": [1.772, 1.751, 1.73]}, "biaxial_strain_on_(0 0 1)": {"strain_%": [-2.0, -1.0, 0.0, 1.0, 2.0], "stress_GPa": [-13.71, -6.58, 0.0, 6.06, 11.62], "volume_change_per_unit_strain": 1.8, "band_gap_eV": [2.986, 3.073, 3.146, 3.145, 3.042], "rise_of_the_valence_top_beyond_its_mean_slope_meV": [14, 3, 0, 62, 158], "charge_+1": {"change_in_formation_energy_meV": [255, 125, 0, -60, -88], "the_same_at_the_conduction_band_meV": [95, 52, 0, -61, -191], "mean_distance_from_Pt_to_its_4_nearest_C_Å": [2.004, 2.013, 2.023, 2.032, 2.042]}, "charge_0": {"change_in_formation_energy_meV": [283, 143, 0, -150, -337], "mean_distance_from_Pt_to_its_4_nearest_C_Å": [2.028, 2.038, 2.048, 2.057, 2.07]}, "charge_-1": {"change_in_formation_energy_meV": [299, 155, 0, -222, -476], "mean_distance_from_Pt_to_its_4_nearest_C_Å": [2.054, 2.065, 2.076, 2.088, 2.1]}, "(+1/0)_above_the_valence_band_eV": [1.224, 1.214, 1.196, 1.106, 0.946], "(0/-1)_above_the_valence_band_eV": [1.768, 1.763, 1.751, 1.679, 1.612]}, "uniaxial_stress_along_[1 0 0]_unless_another_is_named": {"strain_%": [-1.0, 0.0, 1.0], "stress_GPa": [-5.12, 0.0, 4.87], "volume_change_per_unit_strain": 0.71, "band_gap_eV": [3.04, 3.146, 3.068], "rise_of_the_valence_top_beyond_its_mean_slope_meV": [55, 0, 50], "charge_+1": {"change_in_formation_energy_meV": [98, 0, -2], "the_same_at_the_conduction_band_meV": [-7, 0, -80], "mean_distance_from_Pt_to_its_4_nearest_C_Å": [2.019, 2.023, 2.026]}, "charge_0": {"direction": ["[1 1 0]", null, "[1 0 0]"], "change_in_formation_energy_meV": [16, 0, -106], "mean_distance_from_Pt_to_its_4_nearest_C_Å": [2.045, 2.048, 2.052]}, "charge_-1": {"change_in_formation_energy_meV": [6, 0, -115], "mean_distance_from_Pt_to_its_4_nearest_C_Å": [2.072, 2.076, 2.081]}, "(+1/0)_above_the_valence_band_eV": [1.113, 1.196, 1.093], "(0/-1)_above_the_valence_band_eV": [1.741, 1.751, 1.742]}}, "run_times": ["HSE06 relaxation and search for lower states of the perfect supercell, in the DFT code (400 atoms): 36 s on one H200.", "HSE06 relaxation and search for lower states, in the DFT code, 3 runs (400 atoms): 819 to 3,991 s each on 16 vCPUs (AMD EPYC, Intel Xeon).", "HSE06 relaxations and searches for lower states under strain of the perfect supercell, in the DFT code, 3 runs (400 atoms): 63 to 113 s each on one H200.", "HSE06 relaxations and searches for lower states under strain, in the DFT code, 3 runs (400 atoms): 6,000 to 19,629 s each on 16 vCPUs (AMD EPYC 9R45, Intel Xeon).", "HSE06 relaxations and searches for lower states under strain of the perfect supercell, in the DFT code (400 atoms): 61 s on one H100.", "DD-r²SCAN relaxation and search for lower states of the perfect supercell, in the DFT code (400 atoms): 55 s on one H200.", "DD-r²SCAN relaxation and search for lower states, in the DFT code, 3 runs (400 atoms): 58 to 110 s each on one H100.", "r²SCAN relaxation and search for lower states of the perfect supercell, in the DFT code (400 atoms): 135 s on 16 vCPUs (AMD EPYC).", "r²SCAN relaxation and search for lower states, in the DFT code, 3 runs (400 atoms): 477 to 629 s each on 16 vCPUs (Intel Xeon)."]}